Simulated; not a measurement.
{"material": "P2₁/c La₂Si₂O₇(001) on P-31m SrSb₂O₆(11-20)", "family": "junctions of semiconductors and insulators", "design": {"substrate": "SrSb2O6", "film": "La2Si2O7", "fit": 1}, "method": "One abrupt interface between two stoichiometric slabs in vacuum, at 0 K, with the film strained to the substrate. Indices are on the axes of each space group's standard setting. Each crystal was relaxed beforehand in r²SCAN+rVV10 in VASP. The learned potential PET-MAD ranked its faces and endings, and with D3 chose the arrangement, and but for magnetic metals and some other magnets set the film's thinning and inner displacements and each slab's far face, which DFT holds as they are. r²SCAN+rVV10 in our DFT code (PAW, 480 eV, dipole correction) relaxed up to 6 Å on each side of the interface, and the same atoms of each slab alone, for up to three pairs of endings. The values are those of the pair with the highest work of separation less the cost of its two cuts, which is the potential's less what the bare slabs gain in DFT. Band edges are those of the unstrained bulk crystals in HSE06, plus any spin–orbit shift from r²SCAN in VASP, lined up by the atoms' potentials in each slab's middle, and followed to the interface along any field there.", "check_against_measurements": {"summary": "The valence offsets were compared with published measurements on 103 pairs, whatever face was measured, and the conduction offsets on 40, many of them derived from measured gaps. They were 0.91 and 0.93 eV off (root mean square). Half of the valence offsets were within 0.38 eV, but 19 missed by over 1 eV, and the worst by 3.9 eV. Sorted afterwards, those with a face that is said to be made neutral by a partly filled plane, or with a warning of a field, did no better than predicting no change, and those with a gap of over 6 eV were about 1.2 eV off. The work and the dipole are unchecked. About a fifth of the library was added after this comparison: most of its magnets, ordered alloys and semimetals, every crystal of over 24 atoms, and those with Pr, Nd or a noble gas.", "properties": {"valence offset": {"bar": "missed, with a mean error in a change of 0.92 eV, against a bar of 0.35 and 1.76 for predicting no change", "least_change_taken_as_resolved": "0.95 eV"}, "conduction offset": {"bar": "missed, with a mean error in a change of 0.70 eV, against a bar of 0.35 and 1.42 for predicting no change", "least_change_taken_as_resolved": "0.95 eV"}}}, "warnings": ["Only those faces of La₂Si₂O₇ that have small cells were tried, so it may have one of lower energy.", "Nothing tests how far the two crystals would react in time, or whether this interface could be grown. Other faces, endings or oxygen contents can give very different values."], "caution": "Some of these results are doubtful; see the notes after them.", "substrate": {"formula": "SrSb2O6", "space_group": "P-31m", "lattice_lengths_A": [5.286, 5.286, 5.347], "face": "(11-20)", "cells_in_the_ending": 1, "outer_planes_before_relaxing": "O₂, O at 0.3 Å, SrSb₂ at 1.0 Å, O at 1.6 Å", "on_the_relaxed_bare_face": "each element's outermost atom lies at a depth of 0.0 Å for O, 1.0 Å for Sr and 1.1 Å for Sb", "hse06_gap_eV": 4.86, "r2scan_rvv10_gap_without_spin_orbit_coupling_eV": 3.7, "spin_orbit_coupling_included": true, "bare_ionisation_energy_eV": 8.85, "bare_electron_affinity_eV": 3.99}, "film": {"formula": "La2Si2O7", "space_group": "P2_1/c", "lattice_lengths_A": [5.424, 8.746, 14.177], "face": "(001)", "cells_in_the_ending": 1, "outer_planes_before_relaxing": "LaO₂, SiO at 0.9 Å, LaO₂ at 2.1 Å, O₂ at 2.4 Å", "on_the_relaxed_bare_face": "each element's outermost atom lies at a depth of 0.0 Å for O, 0.9 Å for La and 1.2 Å for Si", "note": "The lattice lengths are the unstrained crystal's, and the bare levels the strained film's.", "hse06_gap_eV": 6.95, "r2scan_rvv10_gap_without_spin_orbit_coupling_eV": 5.57, "spin_orbit_coupling_included": true, "bare_ionisation_energy_eV": 7.23, "bare_electron_affinity_eV": 0.28}, "fit": "1 cell of La₂Si₂O₇(001) on 1 of SrSb₂O₆(11-20), with [100] along [0001], in 49.0 Å² and 129 atoms; the film is strained by +4.7% and −1.4% in the plane and −1.4% along its normal", "values": {"valence_offset_eV": 0.94, "conduction_offset_eV": 3.03, "work_of_separation_J_per_m2": 1.62, "shortest_distance_across_A": 1.99, "interface_dipole_eV": -0.68, "alignment": "staggered (type II), with the lower conduction edge in SrSb₂O₆ and the higher valence edge in La₂Si₂O₇"}, "standard_errors": {}, "definitions": {"valence_offset_eV": "The film's valence edge less the substrate's.", "conduction_offset_eV": "The film's conduction edge less the substrate's.", "work_of_separation_J_per_m2": "The energy to part the interface into two relaxed slabs, with the film still strained.", "shortest_distance_across_A": "The shortest distance between an atom of the substrate and one of the film.", "interface_dipole_eV": "How far joining raises the film's levels against the substrate's, from where a common vacuum level puts them."}, "search": ["the learned potential PET-MAD, with D3's dispersion, relaxed 32 placings of 2 pairs of endings, and has a work of separation of 1.69 J/m² for this one", "SrSb₂O₆ ends, before relaxing and in one cell of its face, in O₂, O at 0.3 Å, SrSb₂ at 1.0 Å, O at 1.6 Å", "La₂Si₂O₇ ends, before relaxing and in one cell of its face, in LaO₂, SiO at 0.9 Å, LaO₂ at 2.1 Å, O₂ at 2.4 Å"], "other_endings": ["in the same DFT with La₂Si₂O₇ ending in LaO, O at 0.4 Å, SiO at 1.2 Å, LaO₂ at 2.4 Å, which ranks 0.44 J/m² behind: valence offset +1.44 eV, conduction offset +3.53 eV, dipole −1.04 eV and work of separation 1.32 J/m², with a bare ionisation energy of 6.37 eV for La₂Si₂O₇ and O–Sb nearest across (its joined cell's furthest atom, of O, moved 0.93 Å)"], "bonding": "shortest distance across 1.99 Å (O–Sb, the film's atom first); contacts within 1.17 times their covalent radii and 0.7 Å of both atoms' shortest: O–Sb 2.0 per nm² at 1.99 Å, La–O 6.1 per nm² at 2.42–2.56 Å, O–Sr 2.0 per nm² at 2.58 Å", "structure": {"cell_A": [[5.347, 0.0, 0.0], [0.0, 9.156, 0.0], [0.0, 0.0, 51.84]], "symbols": "O O O Sr Sb Sb O O O O O O Sr Sb Sb O O O O O O Sr Sb Sb O O O O O O Sr Sb Sb O O O O O O Sr Sb Sb O O O O O O Sr Sb Sb O O O O O O Sr Sb Sb O O O O O La Si O O La O O O Si Si O O O La O O Si La O O O O La Si O O La O O O Si Si O O O La O O Si La O O O O La Si O O La O O O Si Si O O O La O O Si La O O", "substrate_atoms": 63, "positions_from_the_learned_potential_A": [[1.59, 1.7, 6.7], [1.59, 7.45, 6.69], [1.15, 4.58, 7.28], [0.12, 9.15, 7.71], [2.3, 6.11, 7.76], [2.3, 3.04, 7.76], [3.58, 4.58, 8.02], [3.7, 7.31, 8.69], [3.7, 1.84, 8.69], [1.46, 6.31, 9.52], [1.46, 2.85, 9.52], [1.57, 9.15, 9.73], [5.22, 4.58, 10.28], [2.68, 1.53, 10.38], [2.68, 7.62, 10.38], [3.81, 9.15, 10.99], [3.79, 2.85, 11.38], [3.79, 6.3, 11.38], [1.57, 1.73, 12.04], [1.57, 7.43, 12.04], [1.57, 4.58, 12.38], [0.0, 9.16, 13.03], [2.67, 6.1, 13.03], [2.67, 3.05, 13.03], [3.78, 4.58, 13.68], [3.78, 7.43, 14.03], [3.78, 1.73, 14.03], [1.57, 6.3, 14.68], [1.57, 2.85, 14.68], [1.57, 9.16, 15.03], [0.0, 4.58, 15.68], [2.67, 1.53, 15.68], [2.67, 7.63, 15.68], [3.78, 9.16, 16.33], [3.78, 2.85, 16.67], [3.78, 6.3, 16.67], [1.57, 1.73, 17.32], [1.57, 7.43, 17.32], [1.57, 4.58, 17.67], [0.0, 9.16, 18.32], [2.67, 6.1, 18.32], [2.67, 3.05, 18.32], [3.78, 4.58, 18.97], [3.8, 7.43, 19.3], [3.83, 1.78, 19.37], [1.54, 6.34, 19.96], [1.61, 2.86, 20.01], [1.62, 0.01, 20.27], [5.34, 4.56, 20.88], [2.7, 1.5, 20.99], [2.7, 7.64, 20.94], [3.81, 9.15, 21.66], [3.68, 2.84, 22.15], [3.66, 6.12, 21.8], [1.45, 1.68, 22.58], [1.71, 7.56, 22.68], [1.41, 4.76, 23.06], [0.37, 9.03, 24.13], [2.82, 6.19, 23.58], [2.34, 3.14, 23.58], [3.62, 4.46, 24.34], [4.33, 7.08, 24.32], [1.59, 2.51, 25.19], [2.78, 8.06, 43.98], [5.15, 8.54, 45.15], [1.46, 0.54, 44.2], [4.36, 7.78, 43.95], [4.73, 6.25, 43.66], [2.11, 4.86, 42.76], [4.46, 4.32, 42.7], [3.09, 1.62, 42.67], [4.96, 8.72, 42.64], [0.32, 2.01, 42.47], [4.44, 1.0, 42.03], [1.9, 5.22, 41.22], [0.5, 4.55, 40.72], [2.0, 6.78, 40.77], [3.12, 4.35, 40.5], [1.87, 2.07, 40.44], [4.23, 0.99, 40.44], [1.42, 9.11, 39.46], [1.78, 7.54, 39.33], [4.58, 4.77, 38.61], [0.54, 6.88, 38.51], [3.11, 7.33, 38.41], [0.66, 2.75, 38.36], [3.23, 2.29, 38.26], [4.54, 0.19, 38.16], [2.0, 2.97, 37.44], [2.36, 4.53, 37.32], [4.96, 5.51, 36.36], [1.86, 6.61, 36.34], [0.62, 8.94, 36.2], [1.79, 2.23, 36.0], [3.2, 9.08, 35.93], [1.82, 0.68, 35.52], [4.68, 5.41, 34.77], [3.29, 6.17, 34.36], [4.71, 3.86, 34.29], [0.53, 6.31, 34.1], [4.63, 8.63, 33.96], [1.53, 0.58, 33.94], [4.14, 1.56, 32.97], [4.5, 3.12, 32.85], [1.95, 5.89, 32.13], [3.27, 3.79, 32.03], [0.49, 3.34, 31.93], [3.38, 7.92, 31.88], [0.6, 8.37, 31.78], [1.91, 1.32, 31.68], [4.71, 7.71, 30.94], [5.05, 6.13, 30.83], [2.29, 5.14, 29.9], [4.59, 4.01, 29.86], [3.4, 1.77, 29.78], [4.48, 8.49, 29.53], [0.66, 1.54, 29.52], [4.59, 0.89, 29.04], [2.02, 5.09, 28.32], [0.77, 4.1, 27.95], [1.47, 6.54, 27.73], [3.31, 4.38, 27.65], [2.03, 1.86, 27.44], [4.36, 1.18, 27.48], [1.74, 8.9, 26.37], [2.33, 7.43, 26.61], [4.98, 5.46, 26.12], [1.79, 6.54, 25.26], [3.85, 7.17, 26.97]], "relaxed_positions_A": [[1.59, 1.7, 6.7], [1.59, 7.45, 6.69], [1.15, 4.58, 7.28], [0.12, 9.15, 7.71], [2.3, 6.11, 7.76], [2.3, 3.04, 7.76], [3.58, 4.58, 8.02], [3.7, 7.31, 8.69], [3.7, 1.84, 8.69], [1.46, 6.31, 9.52], [1.46, 2.85, 9.52], [1.57, 9.15, 9.73], [5.22, 4.58, 10.28], [2.68, 1.53, 10.38], [2.68, 7.62, 10.38], [3.81, 9.15, 10.99], [3.79, 2.85, 11.38], [3.79, 6.3, 11.38], [1.57, 1.73, 12.04], [1.57, 7.43, 12.04], [1.57, 4.58, 12.38], [0.0, 9.16, 13.03], [2.67, 6.1, 13.03], [2.67, 3.05, 13.03], [3.78, 4.58, 13.68], [3.78, 7.43, 14.03], [3.78, 1.73, 14.03], [1.57, 6.3, 14.68], [1.57, 2.85, 14.68], [1.57, 9.16, 15.03], [0.0, 4.58, 15.68], [2.67, 1.53, 15.68], [2.67, 7.63, 15.68], [3.78, 9.16, 16.33], [3.78, 2.85, 16.67], [3.78, 6.3, 16.67], [1.57, 1.73, 17.32], [1.57, 7.43, 17.32], [1.57, 4.58, 17.67], [0.0, 9.16, 18.32], [2.67, 6.1, 18.32], [2.67, 3.05, 18.32], [3.78, 4.58, 18.97], [3.79, 7.43, 19.28], [3.82, 1.78, 19.35], [1.54, 6.34, 19.94], [1.6, 2.86, 19.98], [1.61, 0.01, 20.25], [5.34, 4.55, 20.9], [2.69, 1.5, 20.98], [2.7, 7.64, 20.93], [3.81, 9.15, 21.63], [3.7, 2.82, 22.11], [3.67, 6.13, 21.77], [1.44, 1.7, 22.55], [1.73, 7.56, 22.67], [1.43, 4.76, 23.03], [0.39, 9.03, 24.19], [2.84, 6.19, 23.57], [2.37, 3.14, 23.55], [3.66, 4.45, 24.28], [4.35, 7.08, 24.28], [1.67, 2.46, 25.15], [2.8, 8.04, 43.98], [5.17, 8.52, 45.14], [1.49, 0.53, 44.19], [4.39, 7.77, 43.94], [4.76, 6.24, 43.66], [2.13, 4.85, 42.76], [4.48, 4.31, 42.7], [3.11, 1.61, 42.66], [4.99, 8.71, 42.64], [0.34, 2.0, 42.46], [4.47, 0.98, 42.03], [1.93, 5.2, 41.21], [0.53, 4.53, 40.71], [2.02, 6.77, 40.76], [3.14, 4.34, 40.49], [1.9, 2.06, 40.43], [4.25, 0.98, 40.44], [1.44, 9.1, 39.45], [1.8, 7.53, 39.33], [4.61, 4.76, 38.61], [0.57, 6.86, 38.5], [3.14, 7.32, 38.4], [0.68, 2.74, 38.35], [3.25, 2.28, 38.26], [4.57, 0.18, 38.15], [2.02, 2.95, 37.43], [2.38, 4.52, 37.32], [4.98, 5.5, 36.35], [1.89, 6.6, 36.33], [0.64, 8.93, 36.19], [1.82, 2.22, 35.99], [3.23, 9.06, 35.92], [1.84, 0.66, 35.52], [4.7, 5.4, 34.76], [3.32, 6.16, 34.36], [4.73, 3.85, 34.28], [0.56, 6.29, 34.09], [4.66, 8.62, 33.95], [1.56, 0.57, 33.93], [4.16, 1.54, 32.97], [4.52, 3.11, 32.85], [1.98, 5.88, 32.13], [3.29, 3.78, 32.02], [0.51, 3.32, 31.92], [3.4, 7.9, 31.88], [0.62, 8.36, 31.78], [1.94, 1.31, 31.67], [4.74, 7.71, 30.93], [5.07, 6.13, 30.79], [2.32, 5.09, 29.87], [4.61, 3.99, 29.87], [3.42, 1.76, 29.73], [4.51, 8.48, 29.51], [0.68, 1.53, 29.49], [4.62, 0.87, 29.01], [2.04, 5.06, 28.29], [0.79, 4.09, 27.9], [1.52, 6.52, 27.71], [3.34, 4.36, 27.6], [2.07, 1.84, 27.45], [4.39, 1.15, 27.43], [1.78, 8.88, 26.36], [2.37, 7.41, 26.59], [5.0, 5.44, 26.12], [1.82, 6.52, 25.24], [3.89, 7.17, 26.94]], "largest_force_eV_per_A": 0.055}, "notes_on_the_results": {"warnings": ["The joined cell has rearranged, moving an atom of O in SrSb₂O₆ by 2.3 Å and an atom of O in La₂Si₂O₇ by 1.6 Å, and another search could end elsewhere."]}, "run_times": ["structure search with the learned potential PET-MAD and D3 (129 atoms): 567 s on 16 vCPUs (AMD EPYC).", "r²SCAN+rVV10 potentials and edges of a bulk crystal in our DFT code, 2 runs (9 to 44 atoms): 5 to 11 s each on 16 vCPUs (AMD EPYC).", "HSE06 band edges of a bulk crystal in our DFT code (9 atoms): 9 s on 16 vCPUs (AMD EPYC).", "HSE06 band edges of a bulk crystal in our DFT code (44 atoms): 19 s on 60 vCPUs (AMD EPYC).", "r²SCAN+rVV10 relaxation of a slab in our DFT code, 5 runs (63 to 129 atoms): 54 to 508 s each on 16 vCPUs (AMD EPYC, Intel Xeon).", "r²SCAN+rVV10 single point of a slab in our DFT code, 5 runs (63 to 129 atoms): 33 to 113 s each on 16 vCPUs (Intel Xeon)."]}